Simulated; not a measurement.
{"series": "Diffusion of Mo along the Σ5 (310)[001] symmetric tilt boundary of metals", "what_changes": "the host", "about": "These values are gathered from the members' own records, and the series may have further members that aren't given here. A pair of members is compared in the methods that have both. The methods disagree on it if two put it in opposite orders, each by more than any stated margin, and it's otherwise too close to tell if one is within that margin. Signs are counted likewise. A percentage is null where the mean size is within the margin. Agreement between methods doesn't show that they're right.", "quantities": [{"quantity": "activation energy in the easiest direction, in eV", "methods_and_checks": ["r²SCAN forms and saddles in the DFT code, from a learned potential's search, with the other methods as single points on those structures, scaled to their own lattices. They're at 0 K, with one defect in a small periodic cell. Each activation energy counts from the lowest state in its own cell, so a boundary that binds the mover can have a higher one than the crystal and still carry more. H, B, C, N and O were made to travel only as interstitials. This sort missed its lab check, of activation energies in metals. Differences between guests in one metal were off by 0.41 eV, or 148% of their measured size. Differences between metals' self-diffusion were off by 0.50 eV, or 54% of their measured size. Most guests' measurements are of the triple product, which includes segregation, and were compared with the route's top over the guest in the perfect crystal. The median of three of our higher-energy boundaries stood for a polycrystal. Each was taken in its easiest direction, though a real polycrystal needs the harder ones too."], "members": [{"member": "Cu (fcc)", "r²SCAN": 1.64, "PBEsol": 1.63, "RPBE": 1.35}, {"member": "Rh (fcc)", "r²SCAN": 1.6, "PBEsol": 1.68, "RPBE": 1.45}, {"member": "W (bcc)", "r²SCAN": 3.84, "PBEsol": 3.59, "RPBE": 3.49}, {"member": "Ir (fcc)", "r²SCAN": 2.71, "PBEsol": 2.74, "RPBE": 2.48}], "agreement": {"margin": 0.05, "all methods": {"on_each_member's_sign": {"agree": 4, "disagree": 0}, "on_each_pair's_order": {"agree": 5, "disagree": 0, "too_close_to_tell": 1}}, "PBEsol against r²SCAN": {"on_each_member's_sign": {"agree": 4, "disagree": 0}, "on_each_pair's_order": {"agree": 5, "disagree": 0, "too_close_to_tell": 1}, "mean_difference": -0.0375, "mean_absolute_difference_as_percent_of_the_mean_size": 3.8, "mean_absolute_difference_in_changes_between_members_as_percent_of_their_mean_size": 13.2}, "RPBE against r²SCAN": {"on_each_member's_sign": {"agree": 4, "disagree": 0}, "on_each_pair's_order": {"agree": 5, "disagree": 0, "too_close_to_tell": 1}, "mean_difference": -0.255, "mean_absolute_difference_as_percent_of_the_mean_size": 10.4, "mean_absolute_difference_in_changes_between_members_as_percent_of_their_mean_size": 8.5}}}, {"quantity": "segregation energy of the lowest state, in eV (negative where it's bound)", "methods_and_checks": ["r²SCAN forms and saddles in the DFT code, from a learned potential's search, with the other methods as single points on those structures, scaled to their own lattices. They're at 0 K, with one defect in a small periodic cell. Each activation energy counts from the lowest state in its own cell, so a boundary that binds the mover can have a higher one than the crystal and still carry more. H, B, C, N and O were made to travel only as interstitials. This sort missed its lab check, of activation energies in metals. Differences between guests in one metal were off by 0.41 eV, or 148% of their measured size. Differences between metals' self-diffusion were off by 0.50 eV, or 54% of their measured size. Most guests' measurements are of the triple product, which includes segregation, and were compared with the route's top over the guest in the perfect crystal. The median of three of our higher-energy boundaries stood for a polycrystal. Each was taken in its easiest direction, though a real polycrystal needs the harder ones too."], "members": [{"member": "Cu (fcc)", "r²SCAN": -0.82, "PBEsol": -0.78, "RPBE": -0.54}, {"member": "Rh (fcc)", "r²SCAN": -0.2, "PBEsol": -0.2, "RPBE": -0.18}, {"member": "W (bcc)", "r²SCAN": -0.11, "PBEsol": -0.1, "RPBE": -0.1}, {"member": "Ir (fcc)", "r²SCAN": -0.28, "PBEsol": -0.27, "RPBE": -0.25}], "agreement": {"margin": 0.05, "all methods": {"on_each_member's_sign": {"agree": 4, "disagree": 0}, "on_each_pair's_order": {"agree": 6, "disagree": 0}}, "PBEsol against r²SCAN": {"on_each_member's_sign": {"agree": 4, "disagree": 0}, "on_each_pair's_order": {"agree": 6, "disagree": 0}, "mean_difference": 0.015, "mean_absolute_difference_as_percent_of_the_mean_size": 4.3, "mean_absolute_difference_in_changes_between_members_as_percent_of_their_mean_size": 5.4}, "RPBE against r²SCAN": {"on_each_member's_sign": {"agree": 4, "disagree": 0}, "on_each_pair's_order": {"agree": 6, "disagree": 0}, "mean_difference": 0.085, "mean_absolute_difference_as_percent_of_the_mean_size": 24.1, "mean_absolute_difference_in_changes_between_members_as_percent_of_their_mean_size": 37.1}}}, {"quantity": "activation energy in the easiest direction less the perfect crystal's, in eV", "methods_and_checks": ["r²SCAN forms and saddles in the DFT code, from a learned potential's search, with the other methods as single points on those structures, scaled to their own lattices. They're at 0 K, with one defect in a small periodic cell. Each activation energy counts from the lowest state in its own cell, so a boundary that binds the mover can have a higher one than the crystal and still carry more. H, B, C, N and O were made to travel only as interstitials. This sort missed its lab check, of activation energies in metals. Differences between guests in one metal were off by 0.41 eV, or 148% of their measured size. Differences between metals' self-diffusion were off by 0.50 eV, or 54% of their measured size. Most guests' measurements are of the triple product, which includes segregation, and were compared with the route's top over the guest in the perfect crystal. The median of three of our higher-energy boundaries stood for a polycrystal. Each was taken in its easiest direction, though a real polycrystal needs the harder ones too."], "members": [{"member": "Cu (fcc)", "r²SCAN": -0.33, "PBEsol": -0.55, "RPBE": -0.52}, {"member": "Rh (fcc)", "r²SCAN": -2.33, "PBEsol": -2.55, "RPBE": -2.23}, {"member": "W (bcc)", "r²SCAN": -1.59, "PBEsol": -1.51, "RPBE": -1.33}, {"member": "Ir (fcc)", "r²SCAN": -1.92, "PBEsol": -2.23, "RPBE": -1.9}], "agreement": {"margin": 0.05, "all methods": {"on_each_member's_sign": {"agree": 4, "disagree": 0}, "on_each_pair's_order": {"agree": 6, "disagree": 0}}, "PBEsol against r²SCAN": {"on_each_member's_sign": {"agree": 4, "disagree": 0}, "on_each_pair's_order": {"agree": 6, "disagree": 0}, "mean_difference": -0.167, "mean_absolute_difference_as_percent_of_the_mean_size": 13.5, "mean_absolute_difference_in_changes_between_members_as_percent_of_their_mean_size": 18.5}, "RPBE against r²SCAN": {"on_each_member's_sign": {"agree": 4, "disagree": 0}, "on_each_pair's_order": {"agree": 6, "disagree": 0}, "mean_difference": 0.0475, "mean_absolute_difference_as_percent_of_the_mean_size": 9.2, "mean_absolute_difference_in_changes_between_members_as_percent_of_their_mean_size": 22.6}}}, {"quantity": "activation energy of that mover's dilute flux in the easiest direction less the perfect crystal's, in eV (with the segregation energy counted)", "methods_and_checks": ["r²SCAN forms and saddles in the DFT code, from a learned potential's search, with the other methods as single points on those structures, scaled to their own lattices. They're at 0 K, with one defect in a small periodic cell. Each activation energy counts from the lowest state in its own cell, so a boundary that binds the mover can have a higher one than the crystal and still carry more. H, B, C, N and O were made to travel only as interstitials. This sort missed its lab check, of activation energies in metals. Differences between guests in one metal were off by 0.41 eV, or 148% of their measured size. Differences between metals' self-diffusion were off by 0.50 eV, or 54% of their measured size. Most guests' measurements are of the triple product, which includes segregation, and were compared with the route's top over the guest in the perfect crystal. The median of three of our higher-energy boundaries stood for a polycrystal. Each was taken in its easiest direction, though a real polycrystal needs the harder ones too."], "members": [{"member": "Cu (fcc)", "r²SCAN": -1.15, "PBEsol": -1.33, "RPBE": -1.06}, {"member": "Rh (fcc)", "r²SCAN": -2.53, "PBEsol": -2.75, "RPBE": -2.41}, {"member": "W (bcc)", "r²SCAN": -1.7, "PBEsol": -1.61, "RPBE": -1.43}, {"member": "Ir (fcc)", "r²SCAN": -2.2, "PBEsol": -2.5, "RPBE": -2.15}], "agreement": {"margin": 0.05, "all methods": {"on_each_member's_sign": {"agree": 4, "disagree": 0}, "on_each_pair's_order": {"agree": 6, "disagree": 0}}, "PBEsol against r²SCAN": {"on_each_member's_sign": {"agree": 4, "disagree": 0}, "on_each_pair's_order": {"agree": 6, "disagree": 0}, "mean_difference": -0.153, "mean_absolute_difference_as_percent_of_the_mean_size": 10.4, "mean_absolute_difference_in_changes_between_members_as_percent_of_their_mean_size": 26.1}, "RPBE against r²SCAN": {"on_each_member's_sign": {"agree": 4, "disagree": 0}, "on_each_pair's_order": {"agree": 6, "disagree": 0}, "mean_difference": 0.132, "mean_absolute_difference_as_percent_of_the_mean_size": 7.0, "mean_absolute_difference_in_changes_between_members_as_percent_of_their_mean_size": 14.9}}}]}